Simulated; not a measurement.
{"series": "Single impacts of an atom at 5 eV on fluorinated monoclinic HfO₂(-111), with 18.3 F per nm², along the normal, aimed at a point 0.1 Å from the highest Hf atom", "what_changes": "the projectile", "about": "These values are gathered from the members' own records, and the series may have further members that aren't given here. A pair of members is compared in the methods that have both. The methods disagree on it if two put it in opposite orders, each by more than any stated margin, and it's otherwise too close to tell if one is within that margin. Signs are counted likewise. A percentage is null where the mean size is within the margin. Agreement between methods doesn't show that they're right.", "quantities": [{"quantity": "the share of its energy that the projectile takes away, in %", "methods_and_checks": ["Each value is from one trajectory of a neutral atom into a slab at rest, by Born–Oppenheimer dynamics in VASP in the functional that is named. It hasn't been checked against measurements. The periodic cells are small, which can change what leaves and the damage. Such cells were tested against much larger ones with Ar, on a learned potential. Where either cell lost an atom off its top, both lost as many in about 70%. The counts of broken bonds differed by 28% of their mean. Bonds are judged by distance."], "members": [{"member": "H", "note": "In r²SCAN: The H is reflected, and keeps 4.27 eV (85.4% of its energy). Nothing else leaves within 103 fs. No bond is left broken or new. Its own record lists a doubt.", "r²SCAN": 85.4}, {"member": "O", "note": "In r²SCAN: The O stays, and once relaxed lies 1.9 Å above the host's top, bonded to 1 Hf and 1 F (1.40 to 1.98 Å). Nothing leaves within 703 fs. Once relaxed, atoms of the slab that have moved by over 1 Å: 1 F (it began 1.8 Å above the host's top). The furthest move is 1.31 Å. Bonds between its remaining atoms that are broken: 2 Hf–F. New ones: none. Its own record lists a doubt.", "r²SCAN": 0.0}, {"member": "F", "note": "In r²SCAN: The F stays, and once relaxed lies 1.3 Å above the host's top, bonded to 1 Hf (2.01 Å). Nothing leaves within 235 fs. Once relaxed, the slab's remaining atoms are within 0.5 Å of their places, and no bond between them is broken or new. Its own record lists a doubt.", "r²SCAN": 0.0}, {"member": "Cl", "note": "In r²SCAN: The Cl is reflected, and keeps 0.36 eV (7.1% of its energy). Nothing else leaves within 637 fs. No bond is left broken or new. Its own record lists a doubt.", "r²SCAN": 7.1}]}, {"quantity": "the projectile's greatest depth beneath the host's highest atom, in Å", "methods_and_checks": ["Each value is from one trajectory of a neutral atom into a slab at rest, by Born–Oppenheimer dynamics in VASP in the functional that is named. It hasn't been checked against measurements."], "members": [{"member": "H", "note": "Its own record lists a doubt.", "r²SCAN": -1.38}, {"member": "O", "note": "Its own record lists a doubt.", "r²SCAN": -1.14}, {"member": "F", "note": "Its own record lists a doubt.", "r²SCAN": -1.01}, {"member": "Cl", "note": "Its own record lists a doubt.", "r²SCAN": -2.04}]}, {"quantity": "the greatest kinetic energy of any of the slab's atoms, in eV", "methods_and_checks": ["Each value is from one trajectory of a neutral atom into a slab at rest, by Born–Oppenheimer dynamics in VASP in the functional that is named. It hasn't been checked against measurements."], "members": [{"member": "H", "note": "Its own record lists a doubt.", "r²SCAN": 0.46}, {"member": "O", "note": "Its own record lists a doubt.", "r²SCAN": 2.3}, {"member": "F", "note": "Its own record lists a doubt.", "r²SCAN": 3.02}, {"member": "Cl", "note": "Its own record lists a doubt.", "r²SCAN": 3.01}]}, {"quantity": "the potential energy at the step with the greatest force on the projectile, in eV", "methods_and_checks": ["Single points in VASP on structures from one r²SCAN trajectory for each member, counted from the slab at rest and the projectile far away. All the methods share those structures, and what an impact leaves is partly chance, so their agreement doesn't make a jump between members a trend. No such energy has been checked against a measurement."], "members": [{"member": "H", "note": "Its own record lists a doubt.", "r²SCAN": 2.81, "r²SCAN+rVV10": 2.77, "PBEsol": 2.64, "RPBE": 3.15}, {"member": "O", "note": "Its own record lists a doubt.", "r²SCAN": 3.55, "r²SCAN+rVV10": 3.46, "PBEsol": 2.51, "RPBE": 3.49}, {"member": "F", "note": "Its own record lists a doubt.", "r²SCAN": 2.34, "r²SCAN+rVV10": 2.28, "PBEsol": 1.85, "RPBE": 2.46}, {"member": "Cl", "note": "Its own record lists a doubt.", "r²SCAN": 2.11, "r²SCAN+rVV10": 2.0, "PBEsol": 1.8, "RPBE": 2.39}], "agreement": {"margin": 0.2, "all methods": {"on_each_member's_sign": {"agree": 4, "disagree": 0}, "on_each_pair's_order": {"agree": 4, "disagree": 0, "too_close_to_tell": 2}}, "r²SCAN+rVV10 against r²SCAN": {"on_each_member's_sign": {"agree": 4, "disagree": 0}, "on_each_pair's_order": {"agree": 6, "disagree": 0}, "mean_difference": -0.075, "mean_absolute_difference_as_percent_of_the_mean_size": 2.8, "mean_absolute_difference_in_changes_between_members_as_percent_of_their_mean_size": 5.0}, "PBEsol against r²SCAN": {"on_each_member's_sign": {"agree": 4, "disagree": 0}, "on_each_pair's_order": {"agree": 4, "disagree": 0, "too_close_to_tell": 2}, "mean_difference": -0.502, "mean_absolute_difference_as_percent_of_the_mean_size": 18.6, "mean_absolute_difference_in_changes_between_members_as_percent_of_their_mean_size": 58.2}, "RPBE against r²SCAN": {"on_each_member's_sign": {"agree": 4, "disagree": 0}, "on_each_pair's_order": {"agree": 5, "disagree": 0, "too_close_to_tell": 1}, "mean_difference": 0.17, "mean_absolute_difference_as_percent_of_the_mean_size": 7.4, "mean_absolute_difference_in_changes_between_members_as_percent_of_their_mean_size": 28.4}}}, {"quantity": "the lasting energy of the relaxed slab and of all that left it, in eV", "methods_and_checks": ["Single points in VASP on structures from one r²SCAN trajectory for each member, counted from the slab at rest and the projectile far away. All the methods share those structures, and what an impact leaves is partly chance, so their agreement doesn't make a jump between members a trend. No such energy has been checked against a measurement. The periodic cells are small, which can change what leaves and the damage. Such cells were tested against much larger ones with Ar, on a learned potential. Where either cell lost an atom off its top, both lost as many in about 70%. The counts of broken bonds differed by 28% of their mean. Bonds are judged by distance."], "members": [{"member": "H", "note": "No bond is left broken or new. Its own record lists a doubt."}, {"member": "O", "note": "Its own record lists a doubt.", "r²SCAN": -0.09, "r²SCAN+rVV10": -0.14, "PBEsol": -0.91, "RPBE": -0.3}, {"member": "F", "note": "Its own record lists a doubt.", "r²SCAN": -0.92, "r²SCAN+rVV10": -1.04, "PBEsol": -1.3, "RPBE": -0.62}, {"member": "Cl", "note": "No bond is left broken or new. Its own record lists a doubt."}], "agreement": {"margin": 0.3, "all methods": {"on_each_member's_sign": {"agree": 1, "disagree": 0, "too_close_to_tell": 1}, "on_each_pair's_order": {"agree": 1, "disagree": 0}}, "r²SCAN+rVV10 against r²SCAN": {"on_each_member's_sign": {"agree": 1, "disagree": 0, "too_close_to_tell": 1}, "on_each_pair's_order": {"agree": 1, "disagree": 0}, "mean_difference": -0.085, "mean_absolute_difference_as_percent_of_the_mean_size": 16.8, "mean_absolute_difference_in_changes_between_members_as_percent_of_their_mean_size": 8.4}, "PBEsol against r²SCAN": {"on_each_member's_sign": {"agree": 1, "disagree": 0, "too_close_to_tell": 1}, "on_each_pair's_order": {"agree": 1, "disagree": 0}, "mean_difference": -0.6, "mean_absolute_difference_as_percent_of_the_mean_size": 118.8, "mean_absolute_difference_in_changes_between_members_as_percent_of_their_mean_size": 53.0}, "RPBE against r²SCAN": {"on_each_member's_sign": {"agree": 1, "disagree": 0, "too_close_to_tell": 1}, "on_each_pair's_order": {"agree": 1, "disagree": 0}, "mean_difference": 0.045, "mean_absolute_difference_as_percent_of_the_mean_size": 50.5, "mean_absolute_difference_in_changes_between_members_as_percent_of_their_mean_size": 61.4}}}]}